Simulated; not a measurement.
{"material": "Pnma SrZrO₃(010) on I-4 ZnGa₂Te₄(100)", "family": "junctions of semiconductors and insulators", "design": {"substrate": "ZnGa2Te4", "film": "SrZrO3", "fit": 1}, "method": "One abrupt interface between two stoichiometric slabs in vacuum, at 0 K, with the film strained to the substrate. Indices are on the axes of each space group's standard setting. Each crystal was relaxed beforehand in r²SCAN+rVV10 in VASP. The learned potential PET-MAD ranked its faces and endings, and with D3 chose the arrangement, and but for magnetic metals and some other magnets set the film's thinning and inner displacements and each slab's far face, which DFT holds as they are. r²SCAN+rVV10 in our DFT code (PAW, 480 eV, dipole correction) relaxed up to 6 Å on each side of the interface, and the same atoms of each slab alone, for up to three pairs of endings. The values are those of the pair with the highest work of separation less the cost of its two cuts, which is the potential's less what the bare slabs gain in DFT. Band edges are those of the unstrained bulk crystals in HSE06, plus any spin–orbit shift from r²SCAN in VASP, lined up by the atoms' potentials in each slab's middle, and followed to the interface along any field there.", "check_against_measurements": {"summary": "The valence offsets were compared with published measurements on 103 pairs, whatever face was measured, and the conduction offsets on 40, many of them derived from measured gaps. They were 0.91 and 0.93 eV off (root mean square). Half of the valence offsets were within 0.38 eV, but 19 missed by over 1 eV, and the worst by 3.9 eV. Sorted afterwards, those with a face that is said to be made neutral by a partly filled plane, or with a warning of a field, did no better than predicting no change, and those with a gap of over 6 eV were about 1.2 eV off. The work and the dipole are unchecked. About a fifth of the library was added after this comparison: most of its magnets, ordered alloys and semimetals, every crystal of over 24 atoms, and those with Pr, Nd or a noble gas.", "properties": {"valence offset": {"bar": "missed, with a mean error in a change of 0.92 eV, against a bar of 0.35 and 1.76 for predicting no change", "least_change_taken_as_resolved": "0.95 eV"}, "conduction offset": {"bar": "missed, with a mean error in a change of 0.70 eV, against a bar of 0.35 and 1.42 for predicting no change", "least_change_taken_as_resolved": "0.95 eV"}}}, "known_limit": "Our DFT code often warns that a k-mesh, which is shifted off Γ, lacks the crystal's symmetry. For 107 bulk crystals with that warning, the HSE06 gaps were within 0.1 eV of VASP's. Its effect on the slabs is untested.", "warnings": ["Nothing tests how far the two crystals would react in time, or whether this interface could be grown. Other faces, endings or oxygen contents can give very different values."], "caution": "Some of these results are doubtful; see the notes after them.", "substrate": {"formula": "ZnGa2Te4", "space_group": "I-4", "lattice_lengths_A": [5.977, 5.977, 11.822], "face": "(100)", "cells_in_the_ending": 1, "outer_planes_before_relaxing": "Te₂, ZnGa₂ at 1.6 Å, Te₄ at 3.1 Å (the cut goes through a plane of Te₄, and leaves it partly filled, with Te₂)", "on_the_relaxed_bare_face": "each element's outermost atom lies at a depth of 0.0 Å for Te, 1.5 Å for Ga and 2.0 Å for Zn", "hse06_gap_eV": 1.54, "r2scan_rvv10_gap_without_spin_orbit_coupling_eV": 1.39, "spin_orbit_coupling_included": true, "bare_ionisation_energy_eV": 5.7, "bare_electron_affinity_eV": 4.16}, "film": {"formula": "SrZrO3", "space_group": "Pnma", "lattice_lengths_A": [5.826, 8.203, 5.782], "face": "(010)", "cells_in_the_ending": 1, "outer_planes_before_relaxing": "Sr₂O₂, O₂ at 1.7 Å, Zr₂ at 2.1 Å, O₂ at 2.4 Å", "on_the_relaxed_bare_face": "each element's outermost atom lies at a depth of 0.0 Å for O, 0.2 Å for Sr and 2.0 Å for Zr", "note": "The lattice lengths are the unstrained crystal's, and the bare levels the strained film's.", "hse06_gap_eV": 5.3, "r2scan_rvv10_gap_without_spin_orbit_coupling_eV": 4.28, "spin_orbit_coupling_included": true, "bare_ionisation_energy_eV": 5.52, "bare_electron_affinity_eV": 0.21}, "fit": "2 cells of SrZrO₃(010) on 1 of ZnGa₂Te₄(100), with [100] along [010], in 70.7 Å² and 156 atoms; the film is strained by +2.6% and +2.2% in the plane and −1.2% along its normal", "values": {"valence_offset_eV": -0.92, "conduction_offset_eV": 2.85, "work_of_separation_J_per_m2": 0.33, "shortest_distance_across_A": 2.74, "interface_dipole_eV": -1.1, "alignment": "straddling (type I), with the lower conduction edge in ZnGa₂Te₄ and the higher valence edge in ZnGa₂Te₄"}, "standard_errors": {}, "definitions": {"valence_offset_eV": "The film's valence edge less the substrate's.", "conduction_offset_eV": "The film's conduction edge less the substrate's.", "work_of_separation_J_per_m2": "The energy to part the interface into two relaxed slabs, with the film still strained.", "shortest_distance_across_A": "The shortest distance between an atom of the substrate and one of the film.", "interface_dipole_eV": "How far joining raises the film's levels against the substrate's, from where a common vacuum level puts them."}, "search": ["the learned potential PET-MAD, with D3's dispersion, relaxed 64 placings of 2 pairs of endings, and has a work of separation of 0.50 J/m² for this one", "ZnGa₂Te₄ ends, before relaxing and in one cell of its face, in Te₂, ZnGa₂ at 1.6 Å, Te₄ at 3.1 Å (the cut goes through a plane of Te₄, and leaves it partly filled, with Te₂)", "SrZrO₃ ends, before relaxing and in one cell of its face, in Sr₂O₂, O₂ at 1.7 Å, Zr₂ at 2.1 Å, O₂ at 2.4 Å"], "other_endings": ["in the same DFT with SrZrO₃ ending in O₂, Zr₂ at 0.3 Å, O₂ at 0.6 Å, Sr₂O₂ at 2.4 Å, which ranks 0.04 J/m² behind: valence offset −1.28 eV, conduction offset +2.49 eV, dipole −0.26 eV and work of separation 0.30 J/m², with a bare ionisation energy of 6.72 eV for SrZrO₃ and O–Te nearest across (its joined cell's furthest atom, of Ga, moved 0.84 Å)"], "bonding": "shortest distance across 2.74 Å (O–Te, the film's atom first); contacts within 1.17 times their covalent radii and 0.7 Å of both atoms' shortest: Sr–Te 4.2 per nm² at 3.35–3.48 Å", "structure": {"cell_A": [[5.977, 0.0, 0.0], [0.0, 11.822, 0.0], [0.0, 0.0, 60.48]], "symbols": "Te Te Zn Ga Ga Te Te Te Te Zn Ga Ga Te Te Te Te Zn Ga Ga Te Te Te Te Zn Ga Ga Te Te Te Te Zn Ga Ga Te Te Te Te Zn Ga Ga Te Te Te Te Zn Ga Ga Te Te Te Te Zn Ga Ga Te Te O O Zr Zr O O Sr Sr O O O O Zr Zr O O Sr Sr O O O O Zr Zr O O Sr Sr O O O O Zr Zr O O Sr Sr O O O O Zr Zr O O Sr Sr O O O O Zr Zr O O Sr Sr O O O O Zr Zr O O Sr Sr O O O O Zr Zr O O Sr Sr O O O O Zr Zr O O Sr Sr O O O O Zr Zr O O Sr Sr O O", "substrate_atoms": 56, "positions_from_the_learned_potential_A": [[4.54, 7.31, 7.64], [1.43, 10.42, 7.73], [3.37, 6.39, 9.67], [2.61, 11.37, 9.73], [5.94, 8.8, 9.15], [1.42, 1.61, 10.74], [4.58, 4.33, 10.76], [4.48, 10.18, 11.0], [1.5, 7.57, 11.0], [0.01, 0.04, 12.38], [0.01, 5.9, 12.37], [3.0, 2.97, 12.38], [4.4, 7.49, 13.77], [1.6, 10.25, 13.78], [1.39, 4.33, 13.96], [4.57, 1.58, 13.97], [2.99, 5.91, 15.36], [2.99, 11.82, 15.36], [5.98, 8.87, 15.36], [1.41, 1.58, 16.76], [4.58, 4.33, 16.77], [4.38, 10.25, 16.94], [1.58, 7.49, 16.96], [5.98, 11.82, 18.35], [5.98, 5.91, 18.35], [2.99, 2.96, 18.35], [4.4, 7.49, 19.75], [1.6, 10.25, 19.76], [1.39, 4.33, 19.93], [4.57, 1.58, 19.95], [2.99, 5.91, 21.34], [2.99, 11.82, 21.34], [5.98, 8.87, 21.34], [1.41, 1.58, 22.73], [4.58, 4.33, 22.75], [4.38, 10.25, 22.92], [1.58, 7.49, 22.94], [5.98, 11.82, 24.33], [5.98, 5.91, 24.33], [2.99, 2.96, 24.33], [4.4, 7.49, 25.72], [1.6, 10.25, 25.74], [1.39, 4.33, 25.91], [4.57, 1.58, 25.93], [2.96, 5.96, 27.28], [2.99, 11.8, 27.3], [5.97, 8.87, 27.3], [1.51, 1.62, 28.73], [4.47, 4.26, 28.66], [4.37, 10.21, 28.93], [1.58, 7.54, 28.97], [5.65, 0.36, 30.0], [0.36, 5.47, 29.88], [3.07, 2.87, 30.5], [1.57, 4.5, 31.89], [4.49, 1.35, 32.03], [4.31, 10.64, 52.84], [1.32, 10.67, 52.82], [2.78, 9.24, 52.6], [5.77, 6.16, 52.6], [1.29, 7.71, 52.41], [4.28, 7.68, 52.41], [5.73, 9.14, 50.84], [2.75, 6.27, 50.83], [2.85, 9.59, 50.68], [5.81, 11.72, 50.68], [4.1, 7.51, 48.96], [1.11, 7.88, 48.98], [5.83, 6.24, 48.64], [2.84, 9.16, 48.64], [1.49, 10.84, 48.35], [4.48, 10.47, 48.34], [5.97, 9.21, 46.64], [2.98, 0.28, 46.64], [2.65, 8.72, 46.64], [5.67, 6.68, 46.64], [4.47, 10.47, 44.93], [1.49, 10.84, 44.92], [2.79, 9.18, 44.61], [5.78, 6.22, 44.61], [1.11, 7.89, 44.29], [4.1, 7.51, 44.3], [5.59, 9.15, 42.59], [2.6, 6.25, 42.59], [2.94, 9.64, 42.59], [5.89, 11.68, 42.59], [4.1, 7.51, 40.87], [1.11, 7.89, 40.88], [5.78, 6.22, 40.56], [2.79, 9.18, 40.56], [1.49, 10.84, 40.25], [4.48, 10.47, 40.24], [5.97, 9.21, 38.55], [2.99, 0.3, 38.54], [2.66, 8.72, 38.58], [5.66, 6.69, 38.58], [4.53, 10.43, 36.82], [1.55, 10.89, 36.84], [2.74, 9.18, 36.5], [5.73, 6.23, 36.5], [1.04, 7.96, 36.26], [4.03, 7.46, 36.27], [5.48, 9.24, 34.7], [2.52, 6.18, 34.7], [3.0, 9.55, 34.53], [0.04, 11.58, 34.55], [4.31, 4.73, 52.84], [1.32, 4.76, 52.82], [2.78, 3.33, 52.6], [5.77, 0.25, 52.6], [1.29, 1.8, 52.41], [4.28, 1.77, 52.41], [5.73, 3.23, 50.84], [2.75, 0.36, 50.83], [2.85, 3.68, 50.68], [5.81, 5.81, 50.68], [4.1, 1.6, 48.96], [1.11, 1.97, 48.98], [5.83, 0.33, 48.64], [2.84, 3.25, 48.64], [1.49, 4.93, 48.35], [4.48, 4.56, 48.34], [5.97, 3.3, 46.64], [2.98, 6.2, 46.64], [2.65, 2.81, 46.64], [5.67, 0.76, 46.64], [4.47, 4.56, 44.93], [1.49, 4.93, 44.92], [2.79, 3.27, 44.61], [5.78, 0.31, 44.61], [1.11, 1.98, 44.29], [4.1, 1.6, 44.3], [5.59, 3.24, 42.59], [2.6, 0.34, 42.59], [2.94, 3.73, 42.59], [5.89, 5.77, 42.59], [4.1, 1.6, 40.87], [1.11, 1.98, 40.88], [5.78, 0.31, 40.56], [2.79, 3.27, 40.56], [1.49, 4.93, 40.25], [4.48, 4.56, 40.24], [0.0, 3.29, 38.54], [2.99, 6.2, 38.55], [2.66, 2.81, 38.56], [5.66, 0.77, 38.55], [4.53, 4.52, 36.84], [1.53, 4.97, 36.83], [2.75, 3.25, 36.45], [5.74, 0.33, 36.44], [1.03, 2.05, 36.16], [4.02, 1.52, 36.18], [5.51, 3.46, 34.58], [2.5, 0.13, 34.6], [3.02, 3.8, 34.55], [5.96, 5.89, 34.54]], "relaxed_positions_A": [[4.54, 7.31, 7.64], [1.43, 10.42, 7.73], [3.37, 6.39, 9.67], [2.61, 11.37, 9.73], [5.94, 8.8, 9.15], [1.42, 1.61, 10.74], [4.58, 4.33, 10.76], [4.48, 10.18, 11.0], [1.5, 7.57, 11.0], [0.01, 0.04, 12.38], [0.01, 5.9, 12.37], [3.0, 2.97, 12.38], [4.4, 7.49, 13.77], [1.6, 10.25, 13.78], [1.39, 4.33, 13.96], [4.57, 1.58, 13.97], [2.99, 5.91, 15.36], [2.99, 11.82, 15.36], [5.98, 8.87, 15.36], [1.41, 1.58, 16.76], [4.58, 4.33, 16.77], [4.38, 10.25, 16.94], [1.58, 7.49, 16.96], [5.98, 11.82, 18.35], [5.98, 5.91, 18.35], [2.99, 2.96, 18.35], [4.4, 7.49, 19.75], [1.6, 10.25, 19.76], [1.39, 4.33, 19.93], [4.57, 1.58, 19.95], [2.99, 5.91, 21.34], [2.99, 11.82, 21.34], [5.98, 8.87, 21.34], [1.41, 1.58, 22.73], [4.58, 4.33, 22.75], [4.38, 10.25, 22.92], [1.58, 7.49, 22.94], [5.98, 11.82, 24.33], [5.98, 5.91, 24.33], [2.99, 2.96, 24.33], [4.4, 7.49, 25.72], [1.6, 10.25, 25.74], [1.39, 4.33, 25.91], [4.57, 1.58, 25.93], [2.99, 5.95, 27.33], [2.99, 11.8, 27.32], [5.99, 8.84, 27.32], [1.56, 1.64, 28.74], [4.49, 4.27, 28.71], [4.4, 10.22, 28.92], [1.56, 7.48, 28.98], [5.7, 0.37, 30.01], [0.47, 5.31, 30.0], [3.17, 2.82, 30.57], [1.7, 4.39, 32.05], [4.58, 1.29, 32.08], [4.28, 10.68, 52.78], [1.29, 10.71, 52.77], [2.75, 9.29, 52.55], [5.74, 6.2, 52.55], [1.26, 7.76, 52.36], [4.25, 7.73, 52.36], [5.7, 9.19, 50.78], [2.71, 6.31, 50.78], [2.82, 9.63, 50.63], [5.78, 11.77, 50.63], [4.07, 7.56, 48.91], [1.08, 7.93, 48.93], [5.8, 6.29, 48.59], [2.81, 9.21, 48.59], [1.45, 10.89, 48.3], [4.44, 10.51, 48.29], [5.93, 9.26, 46.59], [2.95, 0.33, 46.59], [2.62, 8.76, 46.59], [5.63, 6.72, 46.59], [4.44, 10.51, 44.88], [1.45, 10.89, 44.87], [2.76, 9.22, 44.56], [5.75, 6.27, 44.56], [1.08, 7.93, 44.24], [4.06, 7.56, 44.25], [5.56, 9.19, 42.54], [2.57, 6.3, 42.54], [2.9, 9.68, 42.54], [5.86, 11.73, 42.54], [4.06, 7.56, 40.82], [1.08, 7.93, 40.83], [5.75, 6.27, 40.51], [2.76, 9.22, 40.51], [1.45, 10.89, 40.2], [4.44, 10.51, 40.19], [5.93, 9.25, 38.53], [2.95, 0.33, 38.53], [2.64, 8.76, 38.51], [5.64, 6.72, 38.51], [4.48, 10.49, 36.77], [1.5, 10.94, 36.78], [2.71, 9.23, 36.46], [5.7, 6.29, 36.45], [1.02, 7.99, 36.2], [4.02, 7.53, 36.22], [5.45, 9.3, 34.67], [2.5, 6.25, 34.72], [2.96, 9.6, 34.49], [-0.01, 11.66, 34.48], [4.28, 4.77, 52.78], [1.29, 4.8, 52.77], [2.75, 3.37, 52.55], [5.74, 0.29, 52.55], [1.26, 1.85, 52.36], [4.25, 1.82, 52.36], [5.7, 3.27, 50.78], [2.71, 0.4, 50.78], [2.82, 3.72, 50.63], [5.78, 5.85, 50.63], [4.07, 1.65, 48.91], [1.08, 2.02, 48.93], [5.8, 0.37, 48.59], [2.81, 3.3, 48.59], [1.45, 4.98, 48.3], [4.44, 4.6, 48.29], [5.93, 3.34, 46.59], [2.95, 6.24, 46.59], [2.62, 2.85, 46.59], [5.63, 0.81, 46.59], [4.44, 4.6, 44.88], [1.45, 4.98, 44.87], [2.76, 3.31, 44.56], [5.75, 0.36, 44.56], [1.08, 2.02, 44.24], [4.06, 1.65, 44.25], [5.56, 3.28, 42.54], [2.57, 0.38, 42.54], [2.9, 3.77, 42.54], [5.86, 5.82, 42.54], [4.06, 1.65, 40.82], [1.08, 2.02, 40.83], [5.75, 0.36, 40.51], [2.76, 3.31, 40.51], [1.45, 4.98, 40.2], [4.44, 4.6, 40.19], [-0.05, 3.34, 38.52], [2.94, 6.24, 38.53], [2.64, 2.86, 38.47], [5.63, 0.82, 38.48], [4.47, 4.57, 36.74], [1.49, 5.01, 36.76], [2.7, 3.29, 36.42], [5.7, 0.38, 36.41], [1.01, 2.08, 36.11], [4.01, 1.61, 36.1], [5.46, 3.49, 34.62], [2.46, 0.18, 34.61], [2.92, 3.82, 34.44], [5.94, 5.91, 34.48]], "largest_force_eV_per_A": 0.051}, "notes_on_the_results": {"warnings": ["ZnGa₂Te₄'s bare levels, and so the dipole, are those of its partly filled plane, and may be far from a real surface's. So may the line-up, where the crystals hardly bond."]}, "run_times": ["structure search with the learned potential PET-MAD and D3 (156 atoms): 536 s on 16 vCPUs (AMD EPYC).", "r²SCAN+rVV10 potentials and edges of a bulk crystal in our DFT code, 2 runs (7 to 20 atoms): 7 s each on 16 vCPUs (AMD EPYC).", "HSE06 band edges of a bulk crystal in our DFT code (7 atoms): 13 s on 16 vCPUs (AMD EPYC).", "HSE06 band edges of a bulk crystal in our DFT code (20 atoms): 8 s on 60 vCPUs (AMD EPYC).", "r²SCAN+rVV10 relaxation of a slab in our DFT code, 5 runs (56 to 156 atoms): 91 to 2,159 s each on 16 vCPUs (Intel Xeon).", "r²SCAN+rVV10 single point of a slab in our DFT code, 5 runs (56 to 156 atoms): 36 to 436 s each on 16 vCPUs (AMD EPYC, Intel Xeon)."]}